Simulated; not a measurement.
{"formula": "La4IrIn", "space_group": "C2/c", "property": "plasma frequency and Fermi velocity", "method": {"name": "r²SCAN", "program": "The DFT code and BoltzTraP2 26.3.1", "known_error": "In our tests on 28 metals, its plasma frequencies missed the measured ones by 13% in the median and were mostly too high, most of all in the magnets Fe and FeSn, at 1.7 and 2.6 times the measured."}, "notes": ["BoltzTraP2 interpolated the bands from 1152 irreducible k-points. The sums over the Fermi surface are at 300 K, without spin–orbit coupling. The plasma frequency is Drude's, unscreened. All electrons are taken to have one mean free path λ, which isn't calculated. Correlations that make electrons heavier are left out.", "These are the figures of the magnetic order that is given, and can change much with that order."], "caution": "The crystal's structure or ground state is in some doubt; see the notes after the results.", "structure": {"cell": {"a": 9.071, "b": 14.647, "c": 6.255, "beta": 114.22}, "sites": [["La", "8f", 0.1141, 0.1823, 0.0738], ["La", "8f", 0.2268, 0.4316, 0.347], ["Ir", "4e", 0, 0.0019, 0.25], ["In", "4e", 0, 0.6219, 0.25]], "relaxed_in": "r²SCAN", "starting_structure": "a guess, made by putting other elements into a known structure and scaling its cell"}, "values": {"plasma_frequency_eV": 1.9, "rms_fermi_velocity_1e5_m_per_s": 2.46, "resistivity_times_mean_free_path_1e-16_ohm_m2": 36.2, "lowest_plasma_frequency_eV": 1.7, "highest_plasma_frequency_eV": 2.14, "resistivity_times_mean_free_path_along_best_axis_1e-16_ohm_m2": 28.5, "resistivity_times_mean_free_path_along_worst_axis_1e-16_ohm_m2": 43.9, "spin_polarisation_of_current_percent": 9}, "ground_state": {"method": "r²SCAN", "program": "dft", "energy_above_hull_meV_per_atom": 64, "magnetic_order": "ferromagnetic", "kind_of_order_is_decided_in_this_method": false}, "notes_on_the_results": {"notes": ["The plasma frequency is 2.14 eV at 10° from [10−1], 1.81 at 13° from [101] and 1.70 along b, with a root mean square of 1.90.", "The resistivity times λ is 28.5 × 10⁻¹⁶ Ω m² at 12° from [10−1], 39.8 at 10° from [101] and 43.9 along b, with a harmonic mean of 36.2.", "The mean plasma frequency is 1.40 eV for the majority spin and 1.28 eV for the minority spin, which add in squares. In these sums the two spins have 0.39 and 0.33 states per eV and atom, with root-mean-square velocities of 2.47 and 2.45 × 10⁵ m/s. With one relaxation time, the current's spin polarisation is 9%, in favour of the majority spin.", "The remaining notes are on the crystal's structure and ground state.", "Another structure of this formula, one built by analogy with a form of Gd₄IrIn, in space group F-43m, lies 60 meV per atom below the crystal.", "DFT often gives a metal weak moments that the real one lacks, so this one's may not be real."]}, "run_times": {"this_property": ["r²SCAN single point with band energies, 8 runs (12 atoms, 288 k-points, spin-polarised): from 2.9 min (bands at 64 k-points) to 4.2 min (bands at 576 k-points) on 16 vCPUs (Intel Xeon), summing to 28 min.", "BoltzTraP2, band interpolation and Boltzmann transport, 4 runs (12 atoms): from 4 s (18 bands, 438 irreducible k-points) to 7 s (18 bands, 1,152 irreducible k-points) on 4 vCPUs, summing to 22 s.", "Together these used 7.5 vCPU-hours."]}}